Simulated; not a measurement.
{"material": "Pm-3m RuAl(110) on Fddd SrN₆(011)", "family": "metals on semiconductors and insulators", "design": {"substrate": "SrN6", "film": "RuAl", "fit": 1}, "method": "One abrupt interface between two stoichiometric slabs in vacuum, at 0 K, with the film strained to the substrate. Indices are on the axes of each space group's standard setting. Each crystal was relaxed beforehand in r²SCAN+rVV10 in VASP. The learned potential PET-MAD ranked its faces and endings, and with D3 chose the arrangement, and but for magnetic metals and some other magnets set the film's thinning and inner displacements and each slab's far face, which DFT holds as they are. r²SCAN+rVV10 in our DFT code (PAW, 480 eV, dipole correction) relaxed up to 6 Å on each side of the interface, and the same atoms of each slab alone, for up to three pairs of endings. The values are those of the pair with the highest work of separation less the cost of its two cuts, which is the potential's less what the bare slabs gain in DFT. Band edges are those of the unstrained bulk crystals in HSE06, plus any spin–orbit shift from r²SCAN in VASP, lined up by the atoms' potentials in each slab's middle, and followed to the interface along any field there.", "check_against_measurements": {"summary": "The barriers were compared with published measurements on 249 pairs, whatever face was measured and with a pair's two barriers related by its measured gap, and were 0.45 eV off for electrons and 0.53 for holes (root mean square), with the largest misses on wide gaps. Their differences between two substrates under one metal beat predicting none, though for electrons only narrowly without the gaps of over 5 eV, but those between two metals on one substrate didn't: they were 0.44 eV off against 0.38, though 70% of those measured at 0.2 eV or more had the right sign. The works were compared with those of 62 pairs, mostly from liquid drops on ceramics or glass and then raised by 28% (the median by which the solid metals' calculated surface energies exceed their liquids' measured surface tensions), and were 0.76 J/m² too high on average, most of all on nitrides, SiC and diamond, and their differences were worse than predicting none (1.04 against 0.54 J/m²). The dipole is unchecked. Where two metals' barriers were calculated to differ by 0.65 eV or more, the measured difference was typically a third of that, so a ranking of metals is the calculation's, and may not hold in real contacts. The 25 electron barriers that were calculated at 0.6 eV or less, with 1.5 eV or more for holes, were 0.5 eV too low on average. About a fifth of the library was added after this comparison: most of its magnets, ordered alloys and semimetals, every crystal of over 24 atoms, and those with Pr, Nd or a noble gas. Eleven electron barriers with those metals, seven of them Cr's, were then 0.77 eV off, or 0.43 without Cr on BN, which was 2.2 eV too low. Three more were stopped unfinished.", "properties": {"electron barrier": {"bar": "missed, with an error in a change of substrate of 0.63 eV, against a bar of 0.40 and 1.31 for predicting no change", "least_change_taken_as_resolved": "0.65 eV"}, "hole barrier": {"bar": "missed, with an error in a change of substrate of 0.80 eV, against a bar of 0.40 and 1.71 for predicting no change", "least_change_taken_as_resolved": "0.8 eV"}}, "failed": {"a barrier's change between two metals on one substrate": "an error of 0.44 eV, against a bar of 0.40 and 0.38 for predicting no change", "work of separation": "an error in a change of 1.04 J/m², against a bar of 0.45 and 0.54 for predicting no change"}}, "known_limit": "Against measurements of liquid metals on crystals with a gap, this method's works of separation did worse than predicting no change. They are those of ideal, clean faces, and can be many times the measured ones, above all on diamond, SiC and nitrides. Our DFT code often warns that a k-mesh, which is shifted off Γ, lacks the crystal's symmetry. For 107 bulk crystals with that warning, the HSE06 gaps were within 0.1 eV of VASP's. Its effect on the slabs is untested.", "warnings": ["Nothing tests how far the two crystals would react in time, or whether this interface could be grown. Other faces, endings or oxygen contents can give very different values."], "caution": "Some of these results are doubtful; see the notes after them.", "substrate": {"formula": "SrN6", "space_group": "Fddd", "lattice_lengths_A": [6.105, 11.567, 11.611], "face": "(011)", "cells_in_the_ending": 1, "outer_planes_before_relaxing": "N₂, N₂ at 0.5 Å, N₂ at 1.1 Å, Sr₂ at 1.6 Å", "on_the_relaxed_bare_face": "each element's outermost atom lies at a depth of 0.0 Å for N and 1.5 Å for Sr", "hse06_gap_eV": 4.91, "r2scan_rvv10_gap_without_spin_orbit_coupling_eV": 4.04, "spin_orbit_coupling_included": true, "bare_ionisation_energy_eV": 7.14, "bare_electron_affinity_eV": 2.22}, "film": {"formula": "RuAl", "space_group": "Pm-3m", "lattice_lengths_A": [2.979, 2.979, 2.979], "face": "(110)", "cells_in_the_ending": 1, "outer_planes_before_relaxing": "RuAl, RuAl at 2.1 Å", "on_the_relaxed_bare_face": "each element's outermost atom lies at a depth of 0.0 Å for Ru and 0.0 Å for Al", "note": "The lattice lengths are the unstrained crystal's, and the bare levels the strained film's.", "bare_work_function_eV": 4.85}, "fit": "4 cells of RuAl(110) on 1 of SrN₆(011), with [001] along [100], in 50.0 Å² and 118 atoms; the film is strained by +2.5% and −2.7% in the plane and +0.1% along its normal", "values": {"electron_barrier_eV": 2.2, "hole_barrier_eV": 2.71, "work_of_separation_J_per_m2": 1.49, "shortest_distance_across_A": 1.88, "interface_dipole_eV": 0.43}, "standard_errors": {}, "definitions": {"electron_barrier_eV": "The substrate's conduction edge less the Fermi level.", "hole_barrier_eV": "The Fermi level less the substrate's valence edge.", "work_of_separation_J_per_m2": "The energy to part the interface into two relaxed slabs, with the film still strained.", "shortest_distance_across_A": "The shortest distance between an atom of the substrate and one of the film.", "interface_dipole_eV": "How far joining raises the film's levels against the substrate's, from where a common vacuum level puts them."}, "search": ["the learned potential PET-MAD, with D3's dispersion, relaxed 32 placings, and has a work of separation of 1.60 J/m² for this one", "SrN₆ ends, before relaxing and in one cell of its face, in N₂, N₂ at 0.5 Å, N₂ at 1.1 Å, Sr₂ at 1.6 Å", "RuAl ends, before relaxing and in one cell of its face, in RuAl, RuAl at 2.1 Å"], "other_endings": [], "bonding": "shortest distance across 1.88 Å (Ru–N, the film's atom first); contacts within 1.17 times their covalent radii and 0.7 Å of both atoms' shortest: Ru–N 10.0 per nm² at 1.88–2.10 Å, Al–N 2.0 per nm² at 1.89 Å", "structure": {"cell_A": [[6.105, 0.0, 0.0], [0.0, 8.195, 0.0], [0.0, 0.0, 46.08]], "symbols": "N N N N N N Sr Sr N N N N N N N N N N N N Sr Sr N N N N N N N N N N N N Sr Sr N N N N N N N N N N N N Sr Sr N N N N N N N N N N N N Sr Sr N N N N N N Ru Al Ru Al Ru Al Ru Al Ru Al Ru Al Ru Al Ru Al Ru Al Ru Al Ru Al Ru Al Ru Al Ru Al Ru Al Ru Al Ru Al Ru Al Ru Al Ru Al Ru Al Ru Al Ru Al Ru Al", "substrate_atoms": 70, "positions_from_the_learned_potential_A": [[0.57, 3.42, 7.13], [0.95, 7.52, 7.15], [1.55, 2.92, 7.49], [6.08, 7.01, 7.5], [2.57, 2.42, 7.85], [5.06, 6.51, 7.86], [4.59, 3.97, 8.62], [3.03, 8.06, 8.62], [5.19, 1.39, 9.11], [2.43, 5.48, 9.11], [6.1, 0.88, 9.64], [1.53, 4.98, 9.64], [0.91, 0.36, 10.16], [0.62, 4.45, 10.16], [3.69, 7.64, 11.17], [3.94, 3.55, 11.17], [4.58, 7.1, 11.7], [3.05, 3.01, 11.7], [5.47, 6.59, 12.26], [2.16, 2.49, 12.26], [1.53, 8.15, 12.72], [6.1, 4.05, 12.72], [2.16, 5.61, 13.19], [5.47, 1.51, 13.19], [3.05, 5.08, 13.75], [4.58, 0.98, 13.75], [3.94, 4.52, 14.28], [3.69, 0.42, 14.28], [0.64, 3.6, 15.26], [0.89, 7.69, 15.26], [1.53, 3.04, 15.8], [6.1, 7.14, 15.8], [2.41, 2.51, 16.35], [5.22, 6.6, 16.35], [4.58, 4.07, 16.82], [3.05, 8.16, 16.82], [5.22, 1.53, 17.29], [2.41, 5.63, 17.29], [6.1, 1.0, 17.84], [1.53, 5.09, 17.84], [0.89, 0.44, 18.38], [0.64, 4.54, 18.38], [3.69, 7.71, 19.36], [3.94, 3.61, 19.36], [4.58, 7.15, 19.89], [3.05, 3.05, 19.89], [5.47, 6.62, 20.45], [2.16, 2.52, 20.45], [1.53, 8.18, 20.92], [6.1, 4.08, 20.92], [2.16, 5.63, 21.41], [5.47, 1.53, 21.43], [3.08, 5.15, 21.95], [4.57, 1.02, 21.97], [4.0, 4.64, 22.48], [3.67, 0.48, 22.5], [0.61, 3.66, 23.53], [0.84, 7.7, 23.52], [1.58, 3.19, 23.99], [6.04, 7.21, 24.09], [2.54, 2.74, 24.47], [5.15, 6.73, 24.68], [4.65, 4.15, 24.98], [2.97, 0.23, 25.01], [4.78, 1.41, 26.46], [2.28, 5.76, 25.37], [5.94, 1.33, 25.87], [1.9, 5.56, 26.42], [0.93, 1.09, 26.45], [5.75, 4.38, 27.26], [4.39, 3.1, 38.95], [5.91, 5.15, 38.89], [4.38, 5.15, 36.83], [5.91, 3.1, 36.87], [4.38, 3.1, 34.76], [5.91, 5.15, 34.75], [4.38, 5.15, 32.66], [5.9, 3.1, 32.66], [4.39, 3.11, 30.52], [5.92, 5.15, 30.6], [4.48, 5.15, 28.42], [5.96, 2.99, 28.52], [4.39, 7.2, 38.95], [5.91, 1.05, 38.89], [4.38, 1.05, 36.83], [5.91, 7.2, 36.87], [4.38, 7.2, 34.76], [5.91, 1.05, 34.75], [4.39, 1.06, 32.66], [5.92, 7.2, 32.67], [4.39, 7.19, 30.59], [5.91, 1.05, 30.54], [4.4, 1.06, 28.34], [5.91, 7.26, 28.58], [1.33, 3.1, 38.95], [2.86, 5.15, 38.89], [1.33, 5.15, 36.83], [2.86, 3.1, 36.87], [1.33, 3.1, 34.76], [2.86, 5.15, 34.75], [1.33, 5.14, 32.67], [2.86, 3.1, 32.66], [1.32, 3.11, 30.54], [2.83, 5.14, 30.59], [1.36, 5.19, 28.16], [2.83, 3.1, 28.56], [1.33, 7.2, 38.95], [2.86, 1.05, 38.89], [1.33, 1.05, 36.83], [2.86, 7.2, 36.87], [1.33, 7.2, 34.76], [2.86, 1.05, 34.75], [1.33, 1.06, 32.65], [2.85, 7.2, 32.67], [1.34, 7.19, 30.55], [2.87, 1.06, 30.59], [1.34, 1.02, 28.33], [2.92, 7.22, 28.58]], "relaxed_positions_A": [[0.57, 3.42, 7.13], [0.95, 7.52, 7.15], [1.55, 2.92, 7.49], [6.08, 7.01, 7.5], [2.57, 2.42, 7.85], [5.06, 6.51, 7.86], [4.59, 3.97, 8.62], [3.03, 8.06, 8.62], [5.19, 1.39, 9.11], [2.43, 5.48, 9.11], [6.1, 0.88, 9.64], [1.53, 4.98, 9.64], [0.91, 0.36, 10.16], [0.62, 4.45, 10.16], [3.69, 7.64, 11.17], [3.94, 3.55, 11.17], [4.58, 7.1, 11.7], [3.05, 3.01, 11.7], [5.47, 6.59, 12.26], [2.16, 2.49, 12.26], [1.53, 8.15, 12.72], [6.1, 4.05, 12.72], [2.16, 5.61, 13.19], [5.47, 1.51, 13.19], [3.05, 5.08, 13.75], [4.58, 0.98, 13.75], [3.94, 4.52, 14.28], [3.69, 0.42, 14.28], [0.64, 3.6, 15.26], [0.89, 7.69, 15.26], [1.53, 3.04, 15.8], [6.1, 7.14, 15.8], [2.41, 2.51, 16.35], [5.22, 6.6, 16.35], [4.58, 4.07, 16.82], [3.05, 8.16, 16.82], [5.22, 1.53, 17.29], [2.41, 5.63, 17.29], [6.1, 1.0, 17.84], [1.53, 5.09, 17.84], [0.89, 0.44, 18.38], [0.64, 4.54, 18.38], [3.69, 7.71, 19.36], [3.94, 3.61, 19.36], [4.58, 7.15, 19.89], [3.05, 3.05, 19.89], [5.47, 6.62, 20.45], [2.16, 2.52, 20.45], [1.53, 8.18, 20.92], [6.1, 4.08, 20.92], [2.18, 5.65, 21.37], [5.46, 1.55, 21.4], [3.08, 5.14, 21.93], [4.57, 1.02, 21.96], [3.98, 4.62, 22.47], [3.69, 0.47, 22.5], [0.61, 3.68, 23.46], [0.8, 7.69, 23.47], [1.57, 3.18, 23.92], [6.03, 7.18, 24.06], [2.51, 2.68, 24.39], [5.15, 6.68, 24.67], [4.66, 4.02, 24.99], [2.96, 0.2, 25.03], [4.72, 1.47, 26.37], [2.28, 5.72, 25.34], [5.9, 1.43, 25.79], [1.89, 5.6, 26.4], [0.86, 1.15, 26.42], [5.76, 4.37, 27.25], [4.4, 3.08, 38.91], [5.93, 5.13, 38.85], [4.4, 5.13, 36.79], [5.93, 3.08, 36.83], [4.4, 3.08, 34.72], [5.93, 5.13, 34.71], [4.4, 5.13, 32.62], [5.93, 3.09, 32.6], [4.4, 3.1, 30.47], [5.96, 5.13, 30.55], [4.49, 5.12, 28.41], [5.98, 2.94, 28.47], [4.4, 7.18, 38.91], [5.93, 1.03, 38.85], [4.4, 1.03, 36.79], [5.93, 7.18, 36.83], [4.4, 7.18, 34.72], [5.93, 1.03, 34.71], [4.42, 1.04, 32.62], [5.95, 7.18, 32.62], [4.4, 7.16, 30.55], [5.91, 1.03, 30.47], [4.35, 1.04, 28.27], [5.89, 7.25, 28.52], [1.35, 3.08, 38.91], [2.88, 5.13, 38.85], [1.35, 5.13, 36.79], [2.88, 3.08, 36.83], [1.35, 3.08, 34.72], [2.88, 5.13, 34.71], [1.35, 5.12, 32.63], [2.88, 3.08, 32.61], [1.34, 3.08, 30.48], [2.83, 5.13, 30.56], [1.38, 5.15, 28.16], [2.84, 3.09, 28.5], [1.35, 7.18, 38.91], [2.88, 1.03, 38.85], [1.35, 1.03, 36.79], [2.88, 7.18, 36.83], [1.35, 7.18, 34.72], [2.88, 1.03, 34.71], [1.34, 1.04, 32.61], [2.86, 7.19, 32.63], [1.36, 7.19, 30.47], [2.9, 1.04, 30.58], [1.4, 0.99, 28.23], [2.96, 7.18, 28.52]], "largest_force_eV_per_A": 0.064}, "notes_on_the_results": {"warnings": ["The joined cell has rearranged, moving an atom of N in SrN₆ by 1.2 Å, and another search could end elsewhere.", "The crystals have begun to react or mix, and the values include that. These atoms have lost at least half of their shortest bonds to their own crystal, and are bonded to the other: 2 N of SrN₆ (from N to Ru)."]}, "run_times": ["structure search with the learned potential PET-MAD and D3 (118 atoms): 477 s on 16 vCPUs (AMD EPYC).", "r²SCAN+rVV10 potentials and edges of a bulk crystal in our DFT code (14 atoms): 7 s on 16 vCPUs (AMD EPYC).", "HSE06 band edges of a bulk crystal in our DFT code (14 atoms): 13 s on 16 vCPUs (AMD EPYC).", "r²SCAN+rVV10 relaxation of a slab in our DFT code, 3 runs (48 to 118 atoms): 76 to 571 s each on 16 vCPUs (Intel Xeon).", "r²SCAN+rVV10 single point of a slab in our DFT code, 3 runs (48 to 118 atoms): 69 to 262 s each on 16 vCPUs (Intel Xeon)."]}